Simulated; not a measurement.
{"material": "Cu2Sb", "structure_type": "space group P4/nmm", "space_group": "P4/nmm (129)", "method": "Plane-wave PAW DFT, on a perfect, fully ordered crystal. r²SCAN, PBEsol and RPBE each relaxed it at 0 K within its space group, and searched its primitive cell for a lower electronic or magnetic state. Each keeps its own lattice. The main method is r²SCAN, whose lattice and moments any further method takes, with no such search. Spin–orbit coupling is left out unless it's named. The values are thermal means at 295 K over the interpolated bands' Fermi surface, of both spins. ρλ is the resistivity times the mean free path if every state has the same path, and at equal specularity and reflection a lower one usually means that walls and grain boundaries cost less. Its mean is that of the mean conductivity. The ballistic conductance is per area of the named plane. Sheets are counted in the double-zone scheme where the space group sticks bands together. A separate HSE06 run did search for a lower state, and the doubts give its result. These values have no lab check of their own.", "conventional_cell_by_method": {"r²SCAN": {"a_A": 4.0033, "c_A": 6.0457}, "PBEsol": {"a_A": 3.9593, "c_A": 6.0397}, "RPBE": {"a_A": 4.0793, "c_A": 6.2101}}, "primitive_cell_in_r²SCAN": {"vectors_A": [[4.0033, 0.0, 0.0], [0.0, 4.0033, 0.0], [0.0, 0.0, 6.0457]], "fractional_sites": [["Cu", 0.0, 0.0, 0.0], ["Cu", 0.5, 0.5, 0.0], ["Cu", 0.5, 0.0, 0.2653], ["Cu", 0.0, 0.5, 0.7347], ["Sb", 0.5, 0.0, 0.7023], ["Sb", 0.0, 0.5, 0.2977]]}, "by_method": {"r²SCAN": {"rho_lambda_1e-16_ohm_m2": {"along a": 10.7, "along c": 14.3, "mean": 11.7}, "ballistic_conductance_1e15_S_m2": {"(001)": 0.564, "(100)": 0.69, "(110)": 0.677, "(101)": 0.646, "(111)": 0.652, "mean over all planes": 0.642}, "area_of_both_spins_per_A2": 26.2, "mean_speed_1e5_m_s": 10.2, "states_per_eV_and_atom": 0.27}, "PBEsol": {"rho_lambda_1e-16_ohm_m2": {"along a": 10.5, "along c": 12.6, "mean": 11.1}, "ballistic_conductance_1e15_S_m2": {"(001)": 0.613, "(100)": 0.714, "(110)": 0.695, "(101)": 0.677, "(111)": 0.68, "mean over all planes": 0.675}, "area_of_both_spins_per_A2": 27.5, "mean_speed_1e5_m_s": 9.84, "states_per_eV_and_atom": 0.29}, "RPBE": {"rho_lambda_1e-16_ohm_m2": {"along a": 11.1, "along c": 12.8, "mean": 11.6}, "ballistic_conductance_1e15_S_m2": {"(001)": 0.598, "(100)": 0.677, "(110)": 0.66, "(101)": 0.647, "(111)": 0.651, "mean over all planes": 0.647}, "area_of_both_spins_per_A2": 26.4, "mean_speed_1e5_m_s": 9.16, "states_per_eV_and_atom": 0.325}, "r²SCAN with spin–orbit coupling": {"rho_lambda_1e-16_ohm_m2": {"along a": 11.0, "along c": 15.0, "mean": 12.0}, "ballistic_conductance_1e15_S_m2": {"(001)": 0.54, "(100)": 0.671, "(110)": 0.658, "(101)": 0.629, "(111)": 0.635, "mean over all planes": 0.623}, "area_of_both_spins_per_A2": 25.4, "mean_speed_1e5_m_s": 9.98, "states_per_eV_and_atom": 0.269}, "LAK": {"rho_lambda_1e-16_ohm_m2": {"along a": 10.6, "along c": 15.2, "mean": 11.8}, "ballistic_conductance_1e15_S_m2": {"(001)": 0.544, "(100)": 0.69, "(110)": 0.678, "(101)": 0.642, "(111)": 0.648, "mean over all planes": 0.636}, "area_of_both_spins_per_A2": 25.9, "mean_speed_1e5_m_s": 10.2, "states_per_eV_and_atom": 0.262}, "TASK": {"rho_lambda_1e-16_ohm_m2": {"along a": 10.7, "along c": 14.6, "mean": 11.7}, "ballistic_conductance_1e15_S_m2": {"(001)": 0.555, "(100)": 0.689, "(110)": 0.676, "(101)": 0.643, "(111)": 0.65, "mean over all planes": 0.639}, "area_of_both_spins_per_A2": 26.0, "mean_speed_1e5_m_s": 10.6, "states_per_eV_and_atom": 0.254}, "HSE06": {"rho_lambda_1e-16_ohm_m2": {"along a": 10.7, "along c": 15.0, "mean": 11.8}, "ballistic_conductance_1e15_S_m2": {"(001)": 0.545, "(100)": 0.686, "(110)": 0.675, "(101)": 0.639, "(111)": 0.646, "mean over all planes": 0.634}, "area_of_both_spins_per_A2": 25.8, "mean_speed_1e5_m_s": 11.9, "states_per_eV_and_atom": 0.225}}, "mean_rho_lambda": {"range_across_methods_as_percent_of_their_mean": 7.8, "over_copper's_in_the_same_functional": {"r²SCAN": 1.78, "PBEsol": 1.7, "RPBE": 1.67, "r²SCAN with spin–orbit coupling": 1.83, "LAK": 1.79, "TASK": 1.79, "HSE06": 1.8}}, "sheets_in_r²SCAN_at_0_K_with_at_least_1_percent_of_the_area": [{"copies": 1, "form": "open", "percent_of_the_area": 80.0, "mean_speed_1e5_m_s": 10.2}, {"copies": 4, "form": "closed, around holes", "percent_of_the_area": 18.0, "mean_speed_1e5_m_s": 10.4}, {"copies": 1, "form": "closed, around electrons", "percent_of_the_area": 1.8, "mean_speed_1e5_m_s": 4.83}], "percent_of_the_projected_states_within_0.1_eV_of_the_Fermi_level_in_r²SCAN": {"Cu s": 6, "Cu p": 9, "Cu d": 27, "Sb s": 3, "Sb p": 55}, "notes_on_the_results": {"doubts": ["In HSE06 the program warned of a possible lower state, with a gap or unpaired spins, though true metals can get that warning too. A search of the primitive cell found none."]}, "run_times": ["r²SCAN relaxation of the crystal, with a search for lower electronic states, in the DFT code (6 atoms): 165 s on 32 vCPUs (Intel Xeon).", "PBEsol relaxation of the crystal, with a search for lower electronic states, in the DFT code (6 atoms): 41 s on 32 vCPUs (AMD EPYC).", "RPBE relaxation of the crystal, with a search for lower electronic states, in the DFT code (6 atoms): 61 s on 32 vCPUs (AMD EPYC 9755).", "r²SCAN Fermi surface, in the DFT code (6 atoms): 15 s on 16 vCPUs (AMD EPYC).", "PBEsol Fermi surface, in the DFT code (6 atoms): 13 s on 16 vCPUs (Intel Xeon 6975P-C).", "RPBE Fermi surface, in the DFT code (6 atoms): 12 s on 16 vCPUs (Intel Xeon 6975P-C).", "r²SCAN with spin–orbit coupling Fermi surface, in the DFT code (6 atoms): 47 s on 16 vCPUs (Intel Xeon).", "LAK Fermi surface, in the DFT code (6 atoms): 22 s on 16 vCPUs (AMD EPYC 9755).", "TASK Fermi surface, in the DFT code (6 atoms): 18 s on 16 vCPUs (Intel Xeon 6975P-C).", "HSE06 Fermi surface, in the DFT code (6 atoms): 36 s on 16 vCPUs (Intel Xeon).", "HSE06 Fermi surface after a search for lower electronic states, in the DFT code (6 atoms): 191 s on 16 vCPUs (Intel Xeon 6975P-C)."]}